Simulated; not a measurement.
{"reaction": "PtCl2(CO)2 + Si2H6 → PtHCl(CO)2 + SiH3SiH2Cl", "what": "Exchange of ligands in the gas: Cl on Pt changes places with H on the Si of Si2H6.", "about": "One reaction of two uncharged molecules in the gas. The first is a precursor for atomic layer or chemical vapour deposition, a fragment of one or the product of its earlier exchanges, and the other a co-reactant, etchant, by-product or radical that it may meet. Such reactions run where doses overlap, and are only analogues of those on a surface. The reaction was listed by rule, so the same pair may react faster in another way, and its molecules may never have been made. Each is taken as a monomer, though some, such as BH3 and many of Al's, dimerise. Formulas show which atoms are joined, and no multiple bonds.", "method": {"program": "PySCF 2.15.1, in Gaussian basis sets with density fitting. Elements beyond Kr have scalar-relativistic core potentials, and lighter ones no relativity.", "search": "The learned potential OrbMol-v2 searched each molecule's shapes, conformers and spins. It sought the path from random guesses with the bonds half made, and by drawing the free molecules together, and followed each saddle down on both sides. Isomers of one complex are taken to interconvert freely.", "structures": "The lowest few forms of each molecule and the lowest path's saddles were relaxed in ωB97X-D3(BJ), in def2-TZVP with def2-SVP on C and H. So were that path's intermediates, and the reactants' complex and the deepest one where the potential binds them by over 34 kJ/mol, in one whole spin. That functional also gave the harmonic vibrations (by finite differences), the dipoles, the Mayer bond orders and the Hirshfeld charges, whose free atoms are spherical, spin-restricted Hartree–Fock ones.", "energies": "Single points on those structures in def2-TZVPD, with no counterpoise correction. ωB97M-V is the main method, and each molecule has the spin that is lowest in it. Open shells are unrestricted, and so is a singlet saddle, pair's complex or molecule with a partly filled d shell, where ωB97X-D3(BJ) finds that lower. Those states were tested for stability only in that functional, from which the others start. The d⁰ molecules of Cr, Ru and Os were tested too, unless a doubt says otherwise, but are taken as open shells only where all four functionals prefer that by 8 kJ/mol or more, since exact exchange favours it. Other singlet molecules are restricted and untested. r²SCAN has no exact exchange, and usually puts barriers too low. Spin–orbit coupling is left out, but for the levels of free O, OH and halogen atoms, which are from separate first-order PBE0 runs in our DFT code.", "CCSD(T)": "On restricted Hartree–Fock orbitals with a frozen core, in def2-TZVPP, plus MP2's change on going to def2-QZVPP. It isn't extrapolated to a complete basis. Transition metals' outer s and p shells, and the d shells of Ga to Br and In to I, are correlated in these valence bases with no counterpoise correction, which overbinds their saddles and complexes (by up to 26 kJ/mol, or 39%, in a few tests in MP2).", "thermal_terms": "Ideal gases at 1 bar, of rigid rotors with unscaled harmonic vibrations, each in one conformer. The entropy of modes under about 100 cm⁻¹ is damped by Grimme's formula. All the methods share these terms."}, "known_errors": ["Against measurements on small molecules, ωB97M-V missed three of our five marks. Its reaction enthalpies are off by 7 kJ/mol on average (8%) in 27 cases with no transition metal, which passed, and by 20 (24%) in 14 with one, which missed. Its 16 rates of abstraction are off threefold on average, which passed. Its 12 other rates are off twentyfold, and their changes between like cases by 106%, which missed. The worst are its only two of transition metals: Ti(NMe2)4 with NH3 is ten million times too slow, for no known reason, and Fe(CO)4 with H2, which changes spin, 20,000 times too fast. Its 20 activation energies are off by 7 kJ/mol (42%), which missed. In that order CCSD(T), which lacks that Ti case, is off by 6%, 16%, elevenfold, eightfold and 21%. Four more cases have no calculated rate. Nearly all the rates are of silanes and germanes, and none is of Mo, W, Ru, Rh or Ir, nor of an exchange between centres, a silylation, an addition to an oxo or a transfer of O.", "In 47 random cases with a rate, most of them small, a separate search from other random starts gave one over ten times higher in 1 (2%), by 300,000 times, and over ten times lower in 2.", "DFT refines only the potential's lowest saddle for a stage, unless that fails. "], "molecules": {"PtCl2(CO)2": {"spin": "singlet", "reacting_bonds": ["Pt–Cl 2.28 Å, order 0.81"], "charges_e": ["Pt +0.33"], "dipole_D": 5.68, "symmetry_number": 2}, "Si2H6": {"spin": "singlet", "reacting_bonds": ["Si–H 1.49 Å, order 0.95"], "charges_e": ["Si +0.20"], "dipole_D": 0.0, "symmetry_number": 6}, "PtHCl(CO)2": {"spin": "singlet", "reacting_bonds": ["Pt–H 1.58 Å, order 0.85"], "charges_e": ["Pt +0.22"], "dipole_D": 4.23, "symmetry_number": 1}, "SiH3SiH2Cl": {"spin": "singlet", "reacting_bonds": ["Si–Cl 2.06 Å, order 1.11"], "charges_e": ["Si +0.25"], "dipole_D": 1.44, "symmetry_number": 1}}, "reaction_enthalpy_at_298_K_kJ_mol": {"ωB97M-V": -67.6, "PW6B95-D3(BJ)": -60.4, "PBE0-D3(BJ)": -60.5, "r²SCAN-D4": -55.4, "CCSD(T)": -62.2, "range": "12.2 kJ/mol, 20% of their mean size", "signs": "agree"}, "of_which_zero_point_kJ_mol": 2.6, "reaction_entropy_at_298_K_J_mol_K": 29.3, "ωB97M-V_reaction_free_energy_at_1_bar_kJ_mol": {"100 °C": -78.5, "200 °C": -81.3, "300 °C": -84.0, "400 °C": -86.7}, "paths": [{"whole_spin": "singlet", "tries": 152, "path": "The lowest found, which DFT didn't confirm whole, so it has no rate. A lower one may exist.", "stages": [{"no_saddle_in_DFT": "The potential has one between the reactants' complex and the products' complex. DFT converged one from it, but its descents didn't reach those minima.", "electronic_energy_of_the_potentials_saddle_over_the_free_reactants_kJ_mol": {"ωB97M-V": 82.7, "PW6B95-D3(BJ)": 86.1, "PBE0-D3(BJ)": 91.1, "r²SCAN-D4": 100.1, "range": "17.4 kJ/mol, 19% of their mean size", "signs": "agree"}}]}], "doubts": ["Some of these results are doubtful; see the notes after them."], "notes_on_the_results": {"doubts": ["On the potential the singlet saddle's descent towards the reactants stops in a strained form, about 74 kJ/mol over them. The way between the two wasn't sought, so the barrier may be higher."]}, "run_times": ["search over shapes, conformers and spins, with the learned potential OrbMol-v2, 4 runs (7 to 8 atoms): 12 to 25 s each on 4 vCPUs (AMD EPYC, Intel Xeon).", "ωB97X-D3(BJ) relaxations and vibrations, and single points in four functionals, in PySCF, 2 runs (7 atoms): 1,586 to 2,332 s each on 16 vCPUs (AMD EPYC).", "ωB97X-D3(BJ) relaxations and vibrations, and single points in four functionals, in PySCF, 2 runs (8 atoms): 60 to 114 s each on 4 vCPUs (AMD EPYC, Intel Xeon).", "search for a reaction's path, with the learned potential OrbMol-v2, 2 runs (15 atoms): 446 to 527 s each on 16 vCPUs (AMD EPYC).", "ωB97X-D3(BJ) saddle search and vibrations, and single points in four functionals, in PySCF (15 atoms): 9,934 s on 16 vCPUs (Intel Xeon).", "CCSD(T) in a triple-zeta basis, and MP2 in that and a quadruple-zeta one, in PySCF (7 atoms): 822 s on 16 vCPUs (AMD EPYC).", "CCSD(T) in a triple-zeta basis, and MP2 in that and a quadruple-zeta one, in PySCF, 2 runs (8 atoms): 59 to 179 s each on 4 vCPUs (AMD EPYC).", "CCSD(T) in a triple-zeta basis, and MP2 in that and a quadruple-zeta one, in PySCF (7 atoms): 434 s on 8 vCPUs (AMD EPYC)."]}